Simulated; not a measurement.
{"property": "nucleation of a metal on a surface: a small cluster, flat against heaped", "metal": "Ti", "atoms": 2, "substrate": "Ag(111)", "series": ["Ti clusters on Ag(111), by the number of atoms", "Clusters of 2 atoms on Ag(111), by the metal", "Clusters of 2 Ti atoms, by the substrate"], "slab": "The slab was cut from the bulk crystal, and its lowest 32 atoms are held. Its cell has 64 atoms.", "method": "Plane-wave PAW DFT, with a dipole correction, a 3×3 k-mesh and 0.15 eV of Gaussian smearing, from which the energies are extrapolated to none. r²SCAN+rVV10 (cutoff 450 eV) chose the structures. RPBE (420 eV) and PBEsol (420 eV) relaxed those again wherever they give a value, with no wider search. Each of these has its own lattice constant. In the DFT code each final energy had a search for lower electronic states with collinear spins, which doesn't try every magnetic order. There is no spin–orbit, zero-point or thermal term, and no vibrations were calculated. The free atom is in each method's lowest state, which needn't be the real atom's.", "search": "The learned potentials PET-MAD-S v1.6.0 and PET-OMat-S v1.0.0 (with D3) relaxed 200 random, grown and altered starts, and any that split or came within 4.3 Å of its periodic image was dropped. r²SCAN+rVV10 at 450 eV on a 2×2 k-mesh shifted off Γ began to relax 5 of their low structures, and went on with 3, of which 1 had the full settings. A potential also chose some of the relaxations' steps, but every structure here ends on DFT's own forces (at most 0.06 eV/Å, or 0.08 in the other relaxed methods).", "definitions": "A cluster is heaped if an atom sits on top of others, or stands over 1.2 Å above one and clearly further from the slab, so an upright one counts. Any other is called flat, and can be tilted, puckered or even three-dimensional. Either may be a saddle. One under which a bond of the slab has parted counts apart, as reacted. Reactions, alloying and defects weren't searched for. But for their difference, the energies are of the lower of flat and heaped, and a positive binding is a gain.", "known_errors": "This method missed our own marks against measurements. In r²SCAN+rVV10, dimers' binding on metals had a median error of 47% (0.09 eV; always guessing the measured median gives 34%), too strong in 6 of 14, with the right sign in 10 of 11 changes over 0.1 eV. Lone atoms' binding, nearly all on metals, had a median error of 26% (0.53 eV; always guessing the measured median gives 15%), too strong in 21 of 26, with the right sign in 48 of 62 changes over 0.1 eV. Whether the flat cluster of six is the lower gave the observed wetting in 50 of 59 pairs, and wrongly said 'wets' in 9 and 'does not wet' in 0, while guessing that metals alone are wetted gets 50. No nitride, silica or passivated face was among these. A search of twice the effort from another seed, on 25 random pairs of this sort, ended over 0.1 eV lower for 8 of 129 structures and as much higher for 1 (by at most 1.2 eV, or 11% of that one's binding against free atoms). It found 6 forms that the first hadn't, and missed 3. With a denser mesh (and a metal one layer thicker) or a wider sheet, the binding per atom of 12 clusters of four against free atoms moved by at most 0.09 eV (2%). Heaped less flat moved by at most 0.11 eV (10% of its mean size), but for one case whose new search missed the lowest heap, by 2.0 eV.", "energies_eV": {"binding per atom, against lone adatoms": {"r²SCAN+rVV10": 0.34, "RPBE": 0.62, "PBEsol": 0.74}, "binding of the last atom, against a lone adatom": {"r²SCAN+rVV10": 0.68, "RPBE": 1.24, "PBEsol": 1.49}, "energy per atom over the bulk metal": {"r²SCAN+rVV10": 1.99, "RPBE": 2.04, "PBEsol": 1.99}, "binding per atom, against free atoms": {"r²SCAN+rVV10": 2.89, "RPBE": 2.77, "PBEsol": 3.83}}, "agreement_on_the_sign": {"binding per atom, against lone adatoms": "all 3 methods agree"}, "forms_not_found": {"heaped": "Of the heaped structures that r²SCAN+rVV10 followed, 1 became flat."}, "structures_in_r²SCAN+rVV10": {"surface_cell_ang": [[11.53, 0.0], [5.77, 9.99]], "flat": {"shape": "a line", "raised_atoms": 0, "distances_between_neighbours_ang": [2.04], "each_atom's_nearest_in_the_slab_ang": ["Ag 2.71, Ag 2.78, Ag 2.79", "Ag 2.71, Ag 2.78, Ag 2.78"], "heights_over_the_clean_slab's_highest_atom_but_H_ang": [2.13, 2.12], "largest_move_of_a_slab_atom_but_H_ang": 0.13, "bader_charge_e": 1.2, "atoms'_Hirshfeld_moments_muB": [0.9, 0.9], "moment_of_the_cell_muB": 2.2, "work_function_eV": 3.55, "binding_within_the_cluster_lifted_off_and_frozen_eV": 1.46, "binding_of_that_frozen_cluster_to_the_slab_eV": 4.31, "distance_to_its_periodic_image_ang": 9.8, "atoms_from_its_middle_ang": ["Ti 0.88 0.51 0.00", "Ti -0.88 -0.51 0.00"], "nearest_slab_atoms_ang": ["Ag 2.24 1.31 -2.20", "Ag -2.26 -1.29 -2.20", "Ag 0.74 -1.28 -2.12", "Ag -0.75 1.30 -2.11"]}}, "lone_adatom": {"binding_against_the_free_atom_eV": {"r²SCAN+rVV10": 2.55, "RPBE": 2.15, "PBEsol": 3.09}, "in_r²SCAN+rVV10": {"each_atom's_nearest_in_the_slab_ang": ["Ag 2.72, Ag 2.72, Ag 2.73"], "heights_over_the_clean_slab's_highest_atom_but_H_ang": [2.07], "largest_move_of_a_slab_atom_but_H_ang": 0.08, "bader_charge_e": 0.83, "atoms'_Hirshfeld_moments_muB": [2.4], "moment_of_the_cell_muB": 2.9, "work_function_eV": 3.72}}, "free_atom's_unpaired_electrons": {"r²SCAN+rVV10": 4.0, "RPBE": 3.7, "PBEsol": 4.0}, "bulk_metal_cohesive_energy_eV": {"r²SCAN+rVV10": 4.87, "RPBE": 4.81, "PBEsol": 5.82}, "clean_slab_in_r²SCAN+rVV10": {"work_function_eV": 4.53}, "run_times": ["search for a cluster's structures on the learned potential PET-MAD-S v1.6.0, 2 runs (65 to 66 atoms): 176 to 426 s each on 8 vCPUs (AMD EPYC).", "search for a cluster's structures on the learned potential PET-OMat-S v1.0.0, 2 runs (65 to 66 atoms): 89 to 273 s each on 8 vCPUs (AMD EPYC).", "r²SCAN+rVV10 points of a first look at a cluster (first steps chosen on PET-MAD-S v1.6.0, corrected to them), in the DFT code, 4 runs (65 to 66 atoms): 385 to 1,597 s each on 8 vCPUs (AMD EPYC, Intel Xeon).", "r²SCAN+rVV10 points of a first look at a cluster (first steps chosen on PET-OMat-S v1.0.0, corrected to them), in the DFT code, 4 runs (65 to 66 atoms): 397 to 703 s each on 8 vCPUs (AMD EPYC, AMD EPYC 9755).", "r²SCAN+rVV10 points that relax a cluster (first steps chosen on PET-MAD-S v1.6.0, corrected to them), in the DFT code (66 atoms): 511 s on 8 vCPUs (AMD EPYC).", "r²SCAN+rVV10 points that relax a cluster (first steps chosen on PET-OMat-S v1.0.0, corrected to them), in the DFT code (66 atoms): 1,887 s on 8 vCPUs (Intel Xeon).", "r²SCAN+rVV10 points that relax a cluster, with the search for lower states (first steps chosen on PET-MAD-S v1.6.0, corrected to them), in the DFT code (66 atoms): 1,229 s on 16 vCPUs (Intel Xeon).", "RPBE points that relax a cluster, with the search for lower states (first steps chosen on PET-MAD-S v1.6.0, corrected to them), in the DFT code (66 atoms): 747 s on 16 vCPUs (AMD EPYC).", "PBEsol points that relax a cluster, with the search for lower states (first steps chosen on PET-MAD-S v1.6.0, corrected to them), in the DFT code (66 atoms): 710 s on 16 vCPUs (AMD EPYC).", "r²SCAN+rVV10 single points of a cluster lifted off its slab, with the search for lower states, in the DFT code (2 atoms): 151 s on 8 vCPUs (Intel Xeon).", "r²SCAN+rVV10 relaxation of a bulk metal in the DFT code, 2 runs (1 to 2 atoms): 8 to 12 s each on 8 vCPUs (AMD EPYC).", "r²SCAN+rVV10 relaxation of a clean slab (64 atoms): 332 s on 16 vCPUs (AMD EPYC).", "test of whether clusters break a slab's bonds, on the learned potential PET-MAD-S v1.6.0 (68 atoms): 109 s on 4 vCPUs (AMD EPYC).", "test of whether clusters break a slab's bonds, on the learned potential PET-OMat-S v1.0.0 (68 atoms): 48 s on 4 vCPUs (AMD EPYC).", "r²SCAN+rVV10 points that relax a cluster, with the search for lower states (first steps chosen on PET-OMat-S v1.0.0, corrected to them), in the DFT code, 2 runs (65 atoms): 1,585 to 2,104 s each on 16 vCPUs (AMD EPYC 9755, Intel Xeon 6975P-C).", "RPBE relaxation of a bulk metal in the DFT code, 2 runs (1 to 2 atoms): 8 to 9 s each on 8 vCPUs (AMD EPYC).", "RPBE relaxation of a clean slab, 2 runs (64 atoms): 20 to 197 s each on 16 vCPUs (AMD EPYC).", "RPBE points that relax a cluster, with the search for lower states (first steps chosen on PET-OMat-S v1.0.0, corrected to them), in the DFT code (65 atoms): 446 s on 16 vCPUs (AMD EPYC).", "PBEsol relaxation of a bulk metal in the DFT code, 2 runs (1 to 2 atoms): 8 to 9 s each on 8 vCPUs (AMD EPYC).", "PBEsol relaxation of a clean slab, 2 runs (64 atoms): 19 to 202 s each on 16 vCPUs (AMD EPYC).", "PBEsol points that relax a cluster, with the search for lower states (first steps chosen on PET-OMat-S v1.0.0, corrected to them), in the DFT code (65 atoms): 350 s on 16 vCPUs (AMD EPYC).", "r²SCAN+rVV10 single point of a clean slab, with the search for lower states, in the DFT code (64 atoms): 331 s on 16 vCPUs (AMD EPYC).", "r²SCAN+rVV10 states of a free atom in the DFT code (1 atoms): 146 s on 8 vCPUs (AMD EPYC).", "RPBE single point of a clean slab, with the search for lower states, in the DFT code (64 atoms): 211 s on 16 vCPUs (AMD EPYC).", "RPBE states of a free atom in the DFT code (1 atoms): 65 s on 8 vCPUs (AMD EPYC).", "PBEsol single point of a clean slab, with the search for lower states, in the DFT code (64 atoms): 175 s on 16 vCPUs (AMD EPYC).", "PBEsol states of a free atom in the DFT code (1 atoms): 24 s on 8 vCPUs (AMD EPYC)."]}